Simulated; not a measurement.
{"formula": "NaSr3OsO6", "space_group": "R-3c", "property": "magnetic ground state among collinear orders", "method": {"name": "r²SCAN", "program": "dft", "known_error": "On insulators without a U in our tests, it told rightly whether a magnet has a net moment or is an antiferromagnet in 124 of 135, missed measured ordered moments by 0.4 μB on average, and gave an order to 9 of 22 that really have none. Its competing phases and elements may have used any of our builds. Put on one zero, their energies agreed within 0.13 meV per atom in nine of ten, but about one magnetic run in fifty ended in another state."}, "notes": ["The moments are spins alone, and a site's is that within a sphere whose radius is about 0.4 of its atom's shortest bond. That holds only a third to three quarters of a 4d or 5d ion's spin.", "The values with spin–orbit coupling rest on a further run, with no atom moved and the spins started along c. All the others leave it out.", "With spin–orbit coupling a gap in r²SCAN is usually too narrow, so it needn't be nearer the real one than the gap without.", "The magnetic orders were compared without spin–orbit coupling, which is strong on Os, and can change which is lowest."], "caution": "Some of these results are doubtful; see the notes after them.", "structure": {"cell": {"a": 9.663, "c": 11.538}, "sites": [["Na", "6a", 0, 0, 0.25], ["Sr", "18e", 0.3564, 0, 0.25], ["Os", "6b", 0, 0, 0], ["O", "36f", 0.023, 0.1776, 0.4003]], "relaxed_in": "r²SCAN", "starting_structure": "a guess, made by putting other elements into another crystal's structure, and relaxing or resizing it with learned potentials"}, "values": {"magnetic_order": "antiferromagnetic", "kind_of_order_is_decided_in_this_method": true, "net_moment_μB_per_formula_unit": 0.0, "site_moments_μB": {"Os": [1.35, -1.35], "O": [0.11, -0.11]}, "with_spin_orbit": {"sizes_of_spin_moments_μB": {"Os": 1.31}}, "without_it_on_the_same_k_points": {"sizes_of_spin_moments_μB": {"Os": 1.35}}, "list_of_orders": [{"order": "the ground state's order (spins opposed in all of the Os–Os pairs at 5.77 Å, all at 5.90 Å and none at 6.78 Å)", "energy_meV_per_magnetic_atom": -30}, {"order": "spins opposed in all of the Os–Os pairs at 5.77 Å, 1/3 at 5.90 Å and 2/3 at 6.78 Å", "energy_meV_per_magnetic_atom": -19.8}, {"order": "spins opposed in half of the Os–Os pairs at 5.77 Å, half at 5.90 Å and all at 6.78 Å", "energy_meV_per_magnetic_atom": -17.7}, {"order": "spins opposed in half of the Os–Os pairs at 5.77 Å, half at 5.90 Å and 1/3 at 6.78 Å", "energy_meV_per_magnetic_atom": -16.2}, {"order": "parallel spins", "energy_meV_per_magnetic_atom": 0}]}, "ground_state": {"method": "r²SCAN", "program": "dft", "energy_above_hull_meV_per_atom": 0}, "notes_on_the_results": {"notes": ["By their coarse meshes of k-points, the list's energies can be several meV off.", "Spins are opposed in all of the Os–Os pairs at 5.77 Å and in all at 5.90 Å. The spins form alternating (101) layers, 3.4 Å apart.", "This is the lowest state found from seven collinear starts. The list's distances and energies, per Os, are from rougher runs with fewer k-points, on the structure relaxed from parallel spins. With the full k-points, and relaxed only where that promised a gain, this state lies 30 meV per Os below parallel spins. Relaxing this order promised next to no gain, so its structure is the one to which the parallel start relaxed. The list leaves out further states, from −13.8 up.", "Without a U, the gap in r²SCAN of a compound with moments on an open d shell can be several times too narrow."]}}